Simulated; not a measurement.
{"series": "Interstitial Cl at the 1/2⟨111⟩ 71° mixed dislocation in bcc elements", "what_changes": "the host", "about": "These values are gathered from the members' own records, and the series may have further members that aren't given here. A pair of members is compared in the methods that have both. The methods disagree on it if two put it in opposite orders, each by more than any stated margin, and it's otherwise too close to tell if one is within that margin. Signs are counted likewise. A percentage is null where the mean size is within the margin. Agreement between methods doesn't show that they're right.", "quantities": [{"quantity": "the binding energy at the best place found, in eV (positive for attraction)", "methods_and_checks": ["Plane-wave PAW DFT, on periodic arrays of dislocations 1 to 4 nm apart. PBEsol relaxed the structures, or RPBE those of Fe, Co and Ni, and the other methods are single points. This kind of calculation narrowly missed its check against measurements. r²SCAN gave 9 of 13 bindings within a factor of 1.5 (median error 18%), while H in Al, N in Fe, O in Ta and Ag in Al were 36 to 70% too weak. Differences between like cases had 13 of 16 signs right, but a median error of 53%, where 50% was allowed. That covers only the hosts Al, Fe, Ni, Cu, Ag, Ta and W."], "members": [{"member": "Nb", "PBEsol": 1.22, "r²SCAN": 1.09, "RPBE": 1.17}, {"member": "Mo", "PBEsol": 4.84, "r²SCAN": 5.0, "RPBE": 4.61}, {"member": "Ta", "PBEsol": 1.5, "r²SCAN": 1.37, "RPBE": 1.45}, {"member": "W", "PBEsol": 6.14, "r²SCAN": 6.36, "RPBE": 5.87}], "agreement": {"margin": 0.03, "all methods": {"on_each_member's_sign": {"agree": 4, "disagree": 0}, "on_each_pair's_order": {"agree": 6, "disagree": 0}}, "r²SCAN against PBEsol": {"on_each_member's_sign": {"agree": 4, "disagree": 0}, "on_each_pair's_order": {"agree": 6, "disagree": 0}, "mean_difference": 0.03, "mean_absolute_difference_as_percent_of_the_mean_size": 4.7, "mean_absolute_difference_in_changes_between_members_as_percent_of_their_mean_size": 7.4}, "RPBE against PBEsol": {"on_each_member's_sign": {"agree": 4, "disagree": 0}, "on_each_pair's_order": {"agree": 6, "disagree": 0}, "mean_difference": -0.15, "mean_absolute_difference_as_percent_of_the_mean_size": 4.4, "mean_absolute_difference_in_changes_between_members_as_percent_of_their_mean_size": 4.6}}}]}